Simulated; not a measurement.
{"material": "amorphous Si₆₂Al₃₃La₅ oxide", "family": "silicate, aluminate and oxynitride glasses", "design": {"Al": 33, "Mg": 0, "Sr": 0, "La": 5, "Y": 0, "Sc": 0, "Ta": 0, "Ti": 0, "nitrogen": 0}, "nominal_atomic_percent": {"Si": 22.06, "Al": 11.74, "La": 1.78, "O": 64.41}, "method": "One small cell of this glass, which a learned potential quenched from the melt. r²SCAN in the DFT code relaxed the atoms without spin, in a cell whose volume the potential had set, and HSE06 was run on the result. A gap lies between a cell's highest filled and lowest empty levels at Γ, so tail and defect states count. The formation energy is from the elements' crystals and O₂ and N₂ molecules, with no correction. The quench is many orders of magnitude faster than any real melt's, and the glass has no hydrogen or pores, so a deposited film may be denser or lighter. This composition may crystallise or unmix when it is really melted.", "check_against_measurements": "None of these values has been checked against measurements.", "atoms_in_the_cell": {"Al": 10, "La": 2, "O": 52, "Si": 17}, "shows_crystalline_order": false, "formation_energy_ev_per_atom": -3.027, "r2scan_gap_ev": 4.916, "hse06_gap_ev": 6.174, "relaxation": {"converged": true, "steps": 7, "energy_change_ev": -0.082, "largest_force_left_ev_per_angstrom": 0.064}, "structure_from_the_learned_potential": {"cubic_cell_side_angstrom": 10.501, "positions_angstrom": {"Al": [[0.599, 9.988, 1.286], [1.627, 6.714, 4.64], [8.392, 9.539, 2.07], [2.292, 3.554, 6.298], [6.173, 5.086, 7.102], [9.192, 10.327, 7.572], [3.973, 5.523, 1.457], [6.986, 8.554, 0.046], [3.841, 1.742, 8.703], [0.895, 5.992, 7.582]], "La": [[4.572, 1.296, 5.6], [0.236, 1.412, 4.096]], "O": [[7.967, 10.105, 0.408], [1.109, 9.521, 10.255], [3.865, 3.301, 9.467], [10.113, 5.159, 6.783], [3.172, 5.67, 10.228], [7.515, 10.1, 7.811], [0.272, 6.81, 3.571], [6.973, 1.405, 4.985], [2.192, 4.71, 7.784], [9.219, 4.759, 9.579], [4.632, 5.355, 7.87], [5.376, 9.053, 6.722], [1.345, 9.742, 5.259], [6.587, 6.664, 6.381], [8.167, 2.285, 10.092], [1.412, 7.278, 6.369], [9.134, 2.877, 7.731], [7.485, 9.098, 5.277], [2.818, 5.047, 2.627], [3.696, 10.402, 4.17], [0.988, 6.723, 9.129], [6.998, 4.209, 8.379], [2.687, 7.909, 3.985], [6.775, 5.996, 3.041], [5.785, 9.047, 9.439], [9.962, 0.837, 1.191], [3.141, 0.514, 9.667], [9.22, 0.558, 5.914], [3.132, 3.005, 4.658], [10.145, 8.937, 7.211], [3.152, 8.217, 9.755], [1.586, 7.205, 1.22], [5.543, 7.922, 4.241], [4.738, 7.073, 1.754], [8.575, 0.069, 3.445], [7.045, 3.376, 3.269], [6.924, 8.481, 1.954], [5.201, 0.808, 7.991], [1.952, 5.027, 5.046], [9.749, 6.104, 1.249], [0.998, 3.218, 3.145], [2.182, 9.533, 7.719], [9.937, 8.659, 1.838], [3.172, 2.272, 7.146], [7.824, 7.075, 10.236], [7.659, 4.668, 1.015], [5.184, 4.319, 1.621], [6.21, 3.79, 5.802], [9.744, 0.524, 9.033], [0.678, 2.84, 6.086], [8.84, 3.331, 5.16], [1.528, 10.141, 2.753]], "Si": [[5.932, 7.37, 2.775], [8.004, 0.077, 4.971], [8.58, 5.73, 0.217], [2.42, 9.637, 9.35], [9.805, 3.626, 6.479], [0.158, 7.141, 2.026], [2.427, 9.47, 3.977], [8.967, 0.888, 10.363], [6.631, 4.569, 2.229], [2.128, 7.045, 10.192], [2.247, 4.036, 3.7], [3.54, 4.713, 8.82], [1.131, 8.901, 6.682], [8.305, 3.524, 8.986], [6.249, 8.073, 5.708], [5.967, 9.855, 8.071], [7.263, 3.081, 4.831]]}}, "structure_relaxed_by_dft": {"cubic_cell_side_angstrom": 10.501, "positions_angstrom": {"Al": [[0.611, 9.962, 1.286], [1.629, 6.715, 4.637], [8.393, 9.552, 2.058], [2.282, 3.525, 6.305], [6.179, 5.112, 7.136], [9.211, 10.355, 7.555], [3.974, 5.498, 1.464], [6.973, 8.534, 0.026], [3.862, 1.751, 8.704], [0.904, 5.985, 7.577]], "La": [[4.551, 1.265, 5.569], [0.233, 1.457, 4.027]], "O": [[7.975, 10.084, 0.377], [1.113, 9.525, 10.248], [3.882, 3.306, 9.479], [10.113, 5.152, 6.797], [3.165, 5.67, 10.238], [7.53, 10.142, 7.792], [0.274, 6.79, 3.567], [6.968, 1.421, 5.028], [2.184, 4.692, 7.795], [9.206, 4.747, 9.586], [4.619, 5.38, 7.875], [5.387, 9.091, 6.694], [1.41, 9.752, 5.277], [6.608, 6.688, 6.401], [8.163, 2.27, 10.094], [1.414, 7.283, 6.362], [9.115, 2.875, 7.747], [7.488, 9.116, 5.26], [2.814, 5.044, 2.643], [3.734, 10.366, 4.115], [1.004, 6.748, 9.111], [6.978, 4.21, 8.415], [2.689, 7.895, 3.955], [6.772, 5.986, 3.037], [5.796, 9.064, 9.41], [9.955, 0.804, 1.194], [3.171, 0.512, 9.677], [9.252, 0.561, 5.88], [3.029, 2.941, 4.64], [10.17, 8.964, 7.203], [3.163, 8.216, 9.768], [1.567, 7.21, 1.208], [5.546, 7.911, 4.244], [4.739, 7.053, 1.759], [8.547, 0.099, 3.433], [7.038, 3.372, 3.295], [6.927, 8.473, 1.949], [5.203, 0.824, 7.959], [1.967, 5.029, 5.064], [9.732, 6.085, 1.258], [0.91, 3.306, 3.151], [2.212, 9.522, 7.738], [9.938, 8.651, 1.851], [3.186, 2.263, 7.142], [7.793, 7.039, 10.247], [7.644, 4.633, 1.014], [5.177, 4.292, 1.651], [6.21, 3.832, 5.822], [9.775, 0.531, 9.03], [0.661, 2.817, 6.088], [8.834, 3.356, 5.179], [1.525, 10.153, 2.762]], "Si": [[5.936, 7.356, 2.777], [8.002, 0.103, 4.97], [8.561, 5.705, 0.229], [2.442, 9.64, 9.361], [9.804, 3.612, 6.496], [0.144, 7.119, 2.023], [2.442, 9.462, 3.962], [8.979, 0.879, 10.348], [6.627, 4.553, 2.244], [2.132, 7.05, 10.189], [2.212, 4.045, 3.71], [3.54, 4.712, 8.825], [1.155, 8.91, 6.684], [8.29, 3.518, 9.0], [6.256, 8.086, 5.707], [5.981, 9.888, 8.046], [7.26, 3.1, 4.866]]}}, "run_times": ["a learned potential's quench at 7 K/ps in LAMMPS, 4 melts to a run, 4 runs (399 atoms): 3,549 to 3,982 s each on 4 vCPUs (AMD EPYC).", "a learned potential's quench of 6 small cells in LAMMPS (79 atoms): 274 s on 4 vCPUs (AMD EPYC).", "r²SCAN relaxation, 6 runs (79 to 81 atoms): 25 to 67 s each on 16 vCPUs (AMD EPYC, Intel Xeon).", "r²SCAN single point, 6 runs (79 to 81 atoms): 6 to 11 s each on 16 vCPUs (AMD EPYC).", "HSE06 single point, 6 runs (79 to 81 atoms): 12 to 23 s each on 16 vCPUs (AMD EPYC)."]}